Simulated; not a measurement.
{"property": "how strain changes a point defect's energies", "host": "α-Al2O3", "formula": "Al2O3", "defect": "Zn on a site of Al paired with an interstitial H", "symbol": "Zn_Al–H_i", "method": "Plane-wave PAW DFT, in a supercell of 190 sites with one k-point away from Γ, Gaussian smearing of 0.01 eV and no symmetry, at 0 K and without vibrations, dispersion or spin–orbit coupling. Each charge starts from its own lowest site, structure and spin, which a search of many sites, rebonded shapes and random moves had found in r²SCAN and HSE06, without strain and with an older build. HSE06 relaxed the atoms to 0.005 eV/Å without strain, and to 0.01 at each strain of the series. DD-r²SCAN, r²SCAN and HSEsol each moved the atoms again, without strain. Each method has its own lattice and elastic constants, and its cutoff's middle is 510 eV in HSE06, 570 eV in DD-r²SCAN, 570 eV in r²SCAN and 570 eV in HSEsol. DD-r²SCAN is a dielectric-dependent global hybrid on r²SCAN, whose 32.2% of exact exchange is the inverse of r²SCAN's optical permittivity. G₀W₀ gives only the slope of the host's gap, on r²SCAN's orbitals and lattice and among 4×4×4 k-points. Each relaxed cell was searched for lower electronic states, with an open shell's net spin held. A strained one starts from the unstrained structure and magnetic order, so another form may come lower under strain. Dipoles come from the stress less the perfect supercell's, averaged over the defect's own symmetry. Charged formation energies have Kumagai and Oba's correction, with r²SCAN's static permittivity and its slope in the strain. Their dipoles take the band edge's own slope, in place of the program's estimated offset.", "known_error": "Against measurements, and as a share of their mean size, HSE06 missed the volumes of 12 dopants in Si, Ge, GaAs and diamond by 20% on average, the pressure shifts of 16 levels in Si, Ge, GaAs and InP by 19%, and the traceless dipoles of 6 defects in Si and diamond by 26%, with every clear sign right. Most of those levels' shifts are largely the band's own. No other host was checked, and so no oxide or nitride.", "definitions": "Strain and stress are positive in tension. The conventional cell's a lies along x and its b in the plane of x and y, and tensors are listed as xx, yy, zz, yz, xz and xy. The elastic dipole is minus the formation energy's slope in the strain, with the atoms' chemical potentials fixed. The relaxation volume is that energy's slope in the pressure, where 1 Å³ is 6.24 meV/GPa. It's the crystal's change of volume at a fixed number of sites. An atom's listed neighbours are only its nearest, and may leave out bonds that are over about a tenth longer. A charged defect's values depend on where its electrons go, and have the Fermi level tied to the valence band's top unless they name the conduction band. Where a strain splits either edge, dipoles and slopes take its mean, while the series takes the highest valence state and the lowest conduction one. Under biaxial strain the crystal is a film on the named plane with a free face, and under uniaxial stress a bar along the named direction with free sides, both by linear elasticity. Planes or directions that are alike in HSE06 are listed apart where another method tells them apart. They may be alike only by chance. Otherwise that method's state has less symmetry, or a slight distortion was averaged away in HSE06, and then which of them is singled out is arbitrary. Slopes are for the printed orientation under each equivalent plane or direction. The series takes at each sign the one that lowers the energy most, as if the defect could turn. Each charge is oriented and turned by itself, so the difference of two charges' printed slopes needn't be a level's. The values hold only for the printed form and its copies under the host's symmetry. Any form on an unlike site or along an unlike bond wasn't strained, though it can lie close in energy and have slopes of the other sign.", "notes": ["By the search it can also take the charge -2, at which it wasn't strained.", "All the methods share a supercell and k-point that needn't have the host's symmetry. Where an unpaired electron has nearly equal orbitals to choose from, that can pick one or turn the dipole.", "r²SCAN has no value for the charge +1, since its spin was shared out differently."], "host_crystal": {"space_group": "R-3c", "a_b_c_Å": {"HSE06": [4.753, 4.753, 12.98], "DD-r²SCAN": [4.719, 4.719, 12.89], "r²SCAN": [4.759, 4.759, 12.996], "HSEsol": [4.73, 4.73, 12.906]}, "volume_per_atom_Å3": {"HSE06": 8.46, "DD-r²SCAN": 8.29, "r²SCAN": 8.5, "HSEsol": 8.34}, "bulk_modulus_GPa": {"HSE06": 258, "DD-r²SCAN": 277, "r²SCAN": 255, "HSEsol": 266}, "elastic_constants_in_HSE06_GPa": {"C11": 500, "C12": 166, "C13": 121, "C14": 21, "C24": -21, "C33": 503, "C44": 150, "C56": 21, "C66": 167}, "band_gap_eV": {"HSE06": 8.17, "DD-r²SCAN": 10.51, "r²SCAN": 7.15, "HSEsol": 8.29}, "gap_under_pressure_meV_per_GPa": {"HSE06": 51.3, "DD-r²SCAN": 50.2, "r²SCAN": 49.6, "HSEsol": 49.6, "G₀W₀": 56.8}, "dipole_to_add_per_unit_charge_for_the_conduction_band_in_HSE06_eV": [17.6, 17.6, 5.3, 0.0, 0.0, 0.0]}, "states": [{"charge": 2, "net_spin_μB": 2, "structure_in_HSE06": {"point_group_within_0.04_Å": "1", "in_words": "One Zn lies between the sites, with 3 O at 1.86 to 1.89 Å. One H lies between the sites, with 1 O at 0.98 Å. A site of Al, which in the perfect crystal has 6 neighbours at a mean 1.91 Å, is empty, with 6 O at 1.96 to 2.19 Å from its middle. The largest moments, in μB, are 0.74 on O and 0.71 on O.", "nearest_atoms_Å": ["H 0.81 -0.39 0.79", "Zn -0.42 0.21 -1.02", "O 1.09 0.14 1.57", "O 0.45 -1.40 -0.55", "O -2.23 0.28 -0.60", "O 0.61 1.72 -0.61", "O -1.22 1.50 1.71", "O -1.15 -1.22 1.73"]}, "Bader_charges_and_volumes_in_HSE06": "Zn +1.33 e and 8.3 Å³; H +0.62 e and 1.2 Å³; the perfect host's Al +2.59 e and 3.1 Å³; the perfect host's O -1.72 e and 12.0 Å³", "elastic_dipole_eV": {"HSE06": [14.6, 12.3, 25.9, -1.0, 2.1, 0.3], "DD-r²SCAN": [14.9, 13.0, 27.6, -0.5, 1.8, 0.5], "r²SCAN": [14.1, 11.3, 24.3, -1.6, 1.8, 0.5], "HSEsol": [14.3, 11.7, 25.3, -1.2, 2.3, 0.2]}, "relaxation_volume_Å3": {"HSE06": 11.1, "DD-r²SCAN": 10.9, "r²SCAN": 10.6, "HSEsol": 10.5}, "relaxation_volume_with_the_Fermi_level_at_the_conduction_band_Å3": {"HSE06": 27.6, "DD-r²SCAN": 27.0, "r²SCAN": 26.5, "HSEsol": 26.3}, "slopes_of_the_formation_energy": {"meV_per_%_of_biaxial_strain": {"(0 0 1)": {"HSE06": -144, "DD-r²SCAN": -146, "r²SCAN": -139, "HSEsol": -132}}, "meV_per_%_of_strain_under_uniaxial_stress": {"[1 0 0]": {"HSE06": -67, "DD-r²SCAN": -65, "r²SCAN": -71, "HSEsol": -65}, "[0 1 0]": {"HSE06": -42, "DD-r²SCAN": -42, "r²SCAN": -36, "HSEsol": -38}, "[1 1 0]": {"HSE06": -42, "DD-r²SCAN": -48, "r²SCAN": -41, "HSEsol": -36}}}}, {"charge": 1, "net_spin_μB": 1, "structure_in_HSE06": {"point_group_within_0.04_Å": "1", "in_words": "One Zn has 3 O at 1.83 to 1.93 Å and 1 H at 2.03 Å, and lies 0.49 Å from a site of Al, which in the perfect crystal has 6 neighbours at a mean 1.91 Å. One H lies between the sites, with 1 O at 0.98 Å. The largest moments, in μB, are 0.66 on O.", "nearest_atoms_Å": ["H 0.78 -0.41 0.51", "Zn -0.78 0.41 -0.51", "O 0.90 0.20 1.27", "O 0.12 -1.27 -0.82", "O -2.56 0.38 -0.91", "O 0.35 1.81 -0.93", "O -1.45 -1.14 1.46"]}, "Bader_charges_and_volumes_in_HSE06": "Zn +1.35 e and 8.4 Å³; H +0.61 e and 1.2 Å³", "elastic_dipole_eV": {"HSE06": [15.3, 9.5, 17.3, -1.7, 1.1, 0.3], "DD-r²SCAN": [16.0, 10.2, 18.4, -1.9, 0.2, 0.8], "HSEsol": [14.8, 8.8, 16.8, -1.7, 1.5, 0.1]}, "relaxation_volume_Å3": {"HSE06": 8.8, "DD-r²SCAN": 8.7, "HSEsol": 8.2}, "relaxation_volume_with_the_Fermi_level_at_the_conduction_band_Å3": {"HSE06": 17.0, "DD-r²SCAN": 16.7, "HSEsol": 16.1}, "slopes_of_the_formation_energy": {"meV_per_%_of_biaxial_strain": {"(0 0 1)": {"HSE06": -164, "DD-r²SCAN": -173, "HSEsol": -151}}, "meV_per_%_of_strain_under_uniaxial_stress": {"[1 0 0]": {"HSE06": -99, "DD-r²SCAN": -102, "HSEsol": -95}, "[0 1 0]": {"HSE06": -35, "DD-r²SCAN": -31, "HSEsol": -34}, "[1 1 0]": {"HSE06": -39, "DD-r²SCAN": -49, "HSEsol": -31}}}}, {"charge": 0, "net_spin_μB": 0, "structure_in_HSE06": {"point_group_within_0.1_Å": "1", "in_words": "One Zn has 3 O at 1.85 to 1.95 Å, 1 H at 2.00 Å and 1 O at 2.15 Å, and lies 0.35 Å from a site of Al, which in the perfect crystal has 6 neighbours at a mean 1.91 Å. One H lies between the sites, with 1 O at 0.98 Å.", "nearest_atoms_Å": ["H 0.82 -0.38 0.43", "Zn -0.82 0.38 -0.43", "O 0.93 0.23 1.20", "O 0.14 -1.25 -0.92", "O -2.58 0.42 -1.01", "O 0.33 1.79 -0.99", "O -1.44 1.57 1.25"]}, "Bader_charges_and_volumes_in_HSE06": "Zn +1.36 e and 8.1 Å³; H +0.61 e and 1.2 Å³", "elastic_dipole_eV": {"HSE06": [15.2, 10.2, 10.5, -3.1, 1.3, -0.1], "DD-r²SCAN": [15.7, 10.5, 10.8, -3.1, 1.3, -0.1], "r²SCAN": [14.9, 9.9, 10.1, -3.0, 1.3, -0.1], "HSEsol": [14.9, 9.7, 10.0, -3.1, 1.4, -0.2]}, "relaxation_volume_Å3": {"HSE06": 7.4, "DD-r²SCAN": 7.1, "r²SCAN": 7.3, "HSEsol": 6.9}, "slopes_of_the_formation_energy": {"meV_per_%_of_biaxial_strain": {"(0 0 1)": {"HSE06": -204, "DD-r²SCAN": -210, "r²SCAN": -201, "HSEsol": -195}}, "meV_per_%_of_strain_under_uniaxial_stress": {"[1 0 0]": {"HSE06": -110, "DD-r²SCAN": -114, "r²SCAN": -109, "HSEsol": -108}, "[0 1 0]": {"HSE06": -56, "DD-r²SCAN": -58, "r²SCAN": -55, "HSEsol": -54}, "[1 1 0]": {"HSE06": -49, "DD-r²SCAN": -50, "r²SCAN": -49, "HSEsol": -45}}}}], "levels": [{"transition": "(+2/+1)", "above_the_valence_band_eV": {"HSE06": 0.37, "DD-r²SCAN": 1.43, "HSEsol": 0.29}, "growth_of_its_distance_from_the_valence_band_meV_per_GPa": {"HSE06": -15, "DD-r²SCAN": -14, "HSEsol": -14}, "growth_of_its_distance_from_the_conduction_band_meV_per_GPa": {"HSE06": 66, "DD-r²SCAN": 64, "HSEsol": 64}}, {"transition": "(+1/0)", "above_the_valence_band_eV": {"HSE06": 0.56, "DD-r²SCAN": 1.53, "HSEsol": 0.5}, "growth_of_its_distance_from_the_valence_band_meV_per_GPa": {"HSE06": -9, "DD-r²SCAN": -10, "HSEsol": -8}, "growth_of_its_distance_from_the_conduction_band_meV_per_GPa": {"HSE06": 60, "DD-r²SCAN": 60, "HSEsol": 57}}], "agreement_of_the_methods": "Each of the defect's volumes and slopes has 3 to 4 methods. Of the 21 that aren't close to zero, they agree on every sign, and their range is a median 7% of the largest size. They agree on the order of the charges' volumes.", "series_in_HSE06": {"hydrostatic_pressure": {"volume_change_%": [-1.5, 0.0, 1.5], "pressure_GPa": [3.99, 0.0, -3.74], "band_gap_eV": [8.369, 8.17, 7.973], "charge_+2": {"change_in_formation_energy_meV": [266, 0, -265], "the_same_at_the_conduction_band_meV": [663, 0, -659], "mean_distance_from_Zn_to_its_3_nearest_O_Å": [1.867, 1.874, 1.881], "mean_distance_from_H_to_its_1_nearest_O_Å": [0.985, 0.984, 0.982]}, "charge_+1": {"change_in_formation_energy_meV": [212, 0, -211], "the_same_at_the_conduction_band_meV": [411, 0, -408], "mean_distance_from_Zn_to_its_3_nearest_O_Å": [1.865, 1.871, 1.876], "mean_distance_from_H_to_its_1_nearest_O_Å": [0.986, 0.985, 0.984]}, "charge_0": {"change_in_formation_energy_meV": [180, 0, -178], "mean_distance_from_Zn_to_its_3_nearest_O_Å": [1.895, 1.904, 1.912], "mean_distance_from_H_to_its_1_nearest_O_Å": [0.986, 0.985, 0.984]}, "(+2/+1)_above_the_valence_band_eV": [0.319, 0.373, 0.427], "(+1/0)_above_the_valence_band_eV": [0.525, 0.557, 0.59]}, "biaxial_strain_on_(0 0 1)": {"strain_%": [-2.0, -1.0, 0.0, 1.0, 2.0], "stress_GPa": [-13.01, -6.29, 0.0, 5.88, 11.37], "volume_change_per_unit_strain": 1.52, "band_gap_eV": [8.594, 8.408, 8.17, 7.843, 7.519], "rise_of_the_valence_top_beyond_its_mean_slope_meV": [222, 88, 0, -2, -6], "charge_+2": {"change_in_formation_energy_meV": [717, 315, 0, -147, -301], "the_same_at_the_conduction_band_meV": [1565, 791, 0, -801, -1603], "mean_distance_from_Zn_to_its_3_nearest_O_Å": [1.855, 1.864, 1.874, 1.884, 1.895], "mean_distance_from_H_to_its_1_nearest_O_Å": [0.984, 0.984, 0.984, 0.984, 0.983]}, "charge_+1": {"change_in_formation_energy_meV": [531, 248, 0, -169, -346], "the_same_at_the_conduction_band_meV": [955, 486, 0, -496, -997], "mean_distance_from_Zn_to_its_3_nearest_O_Å": [1.861, 1.865, 1.871, 1.877, 1.885], "mean_distance_from_H_to_its_1_nearest_O_Å": [0.985, 0.985, 0.985, 0.985, 0.984]}, "charge_0": {"change_in_formation_energy_meV": [408, 204, 0, -203, -406], "mean_distance_from_Zn_to_its_3_nearest_O_Å": [1.885, 1.894, 1.904, 1.914, 1.925], "mean_distance_from_H_to_its_1_nearest_O_Å": [0.985, 0.985, 0.985, 0.985, 0.984]}, "(+2/+1)_above_the_valence_band_eV": [0.187, 0.306, 0.373, 0.351, 0.327], "(+1/0)_above_the_valence_band_eV": [0.434, 0.513, 0.557, 0.522, 0.497]}, "uniaxial_stress_along_[1 0 0]_unless_another_is_named": {"strain_%": [-1.0, 0.0, 1.0], "stress_GPa": [-4.3, 0.0, 4.23], "volume_change_per_unit_strain": 0.53, "band_gap_eV": [8.242, 8.17, 8.053], "rise_of_the_valence_top_beyond_its_mean_slope_meV": [40, 0, 0], "charge_+2": {"direction": ["[0 1 0]", null, "[1 0 0]"], "change_in_formation_energy_meV": [119, 0, -68], "the_same_at_the_conduction_band_meV": [263, 0, -302], "mean_distance_from_Zn_to_its_3_nearest_O_Å": [1.87, 1.874, 1.877], "mean_distance_from_H_to_its_1_nearest_O_Å": [0.984, 0.984, 0.984]}, "charge_+1": {"direction": ["[0 1 0]", null, "[1 0 0]"], "change_in_formation_energy_meV": [74, 0, -100], "the_same_at_the_conduction_band_meV": [146, 0, -217], "mean_distance_from_Zn_to_its_3_nearest_O_Å": [1.869, 1.871, 1.876], "mean_distance_from_H_to_its_1_nearest_O_Å": [0.985, 0.985, 0.985]}, "charge_0": {"direction": ["[1 1 0]", null, "[1 0 0]"], "change_in_formation_energy_meV": [49, 0, -111], "mean_distance_from_Zn_to_its_3_nearest_O_Å": [1.902, 1.904, 1.908], "mean_distance_from_H_to_its_1_nearest_O_Å": [0.986, 0.985, 0.985]}, "(+2/+1)_above_the_valence_band_eV": [0.328, 0.373, 0.342], "(+1/0)_above_the_valence_band_eV": [0.532, 0.557, 0.545]}}, "run_times": ["HSE06 relaxation and search for lower states of the perfect supercell, in the DFT code (190 atoms): 35 s on one H200.", "HSE06 relaxation and search for lower states, in the DFT code, 3 runs (191 atoms): 33 to 50 s each on one H100.", "HSE06 relaxations and searches for lower states under strain of the perfect supercell, in the DFT code (190 atoms): 43 s on one H100.", "HSE06 relaxations and searches for lower states under strain of the perfect supercell, in the DFT code, 4 runs (190 atoms): 38 to 74 s each on one H200.", "HSE06 relaxations and searches for lower states under strain, in the DFT code, 3 runs (191 atoms): 151 to 183 s each on one H100.", "DD-r²SCAN relaxation and search for lower states of the perfect supercell, in the DFT code (190 atoms): 36 s on one H200.", "DD-r²SCAN relaxation and search for lower states, in the DFT code, 3 runs (191 atoms): 40 to 47 s each on one H100.", "r²SCAN relaxation and search for lower states of the perfect supercell, in the DFT code (190 atoms): 118 s on 8 vCPUs (AMD EPYC).", "r²SCAN relaxation and search for lower states, in the DFT code, 3 runs (191 atoms): 129 to 585 s each on 8 vCPUs (AMD EPYC 9755).", "HSEsol relaxation and search for lower states of the perfect supercell, in the DFT code (190 atoms): 35 s on one H200.", "HSEsol relaxation and search for lower states, in the DFT code, 3 runs (191 atoms): 36 to 55 s each on one H100."]}